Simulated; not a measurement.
{"formula": "K4RaH6", "space_group": "Cmcm", "property": "Bader charges", "method": {"name": "r²SCAN, with Bader's analysis of the density", "program": "our DFT code", "known_error": "In our tests on over 100 crystals, our DFT code's and VASP's mean charges of an element differed by 0.01 e in the median, and by about 0.3 e at most, in perchlorates, where our DFT code's match a calculation with all the electrons."}, "notes": ["A Bader charge is not an oxidation state: in a salt it's usually smaller, and in an alloy it also counts how the atoms share the space.", "Our own script averages the atoms' charges, and gives any maximum of the density on a bond between two like atoms of a non-metal or metalloid to those atoms.", "The values leave out spin–orbit coupling.", "The remaining notes are on the crystal's structure and ground state.", "Nearly all the compounds of Ra from which the hull is built are copies of like elements' compounds, so a missing competing phase is likelier than usual.", "The gap in r²SCAN is typically 20 to 30% too narrow, by our tests."], "values": {"mean_charges_e": {"K": 0.78, "Ra": 1.47, "H": -0.77}, "mean_basin_volumes_Å3": {"K": 24.0, "Ra": 34.7, "H": 20.0}}, "structure": {"cell": {"a": 3.988, "b": 13.189, "c": 19.064}, "sites": [["K", "8f", 0, 0.0906, 0.1346], ["K", "8f", 0, 0.3615, 0.0433], ["Ra", "4c", 0, 0.834, 0.25], ["H", "4a", 0, 0, 0], ["H", "4c", 0, 0.196, 0.25], ["H", "8f", 0, 0.2671, 0.5969], ["H", "8f", 0, 0.4404, 0.1706]], "relaxed_in": "r²SCAN", "starting_structure": "a guess, made by putting other elements into another crystal's structure, with its cell estimated from like compounds, by learned potentials and a fit to DFT's volumes"}, "ground_state": {"method": "r²SCAN", "program": "our DFT code", "energy_above_hull_meV_per_atom": 36, "magnetic_order": "none"}, "run_times": {"this_property": ["Our DFT code, r²SCAN single point with Bader charges (22 atoms, 80 k-points): 16 s on 4 vCPUs (AMD EPYC)."]}}